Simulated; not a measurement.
{"formula": "Ce3NiSiS7", "space_group": "P6_3", "property": "magnetic ground state among collinear orders", "method": {"name": "r²SCAN", "program": "dft", "known_error": "On compounds of Ce, Yb and the actinides in our tests, it told rightly whether a magnet has a net moment or is an antiferromagnet in 29 of 41, and gave moments to 30 of 43 that have no magnetic order. Its competing phases and elements may have used any of our builds. Put on one zero, their energies agreed within 0.13 meV per atom in nine of ten, but about one magnetic run in fifty ended in another state."}, "notes": ["The moments are spins alone, and a site's is that within a sphere whose radius is about 0.4 of its atom's shortest bond.", "A label such as S2 counts that element's sites, in the structure's order.", "The polarisation is averaged over about 0.1 eV.", "r²SCAN leaves the 4f electron of trivalent Ce at the Fermi level, which can make an insulator a metal. A partly filled 4f shell has several states in r²SCAN, and a calculation can end in one that is up to 0.1 eV per atom above the lowest.", "Without a U, r²SCAN can turn an insulating sulfide or selenide with moments into a metal, as r²SCAN did GaV₄S₈ in our tests, though most such metals had no gap in HSE06 either.", "r²SCAN can give a metal moments that are too large, or that the real one lacks, and can choose the wrong order.", "The moment on Ce is the spin alone, without the orbital moment, which opposes the spin and is usually larger."], "caution": "Some of these results are doubtful; see the notes after them.", "values": {"magnetic_order": "ferrimagnetic", "kind_of_order_is_decided_in_this_method": false, "net_moment_μB_per_formula_unit": 2.0, "magnetisation_T": 0.09, "site_moments_μB": {"Ce": 0.9, "Ni": -0.69, "S2": -0.04}, "spin_polarisation_at_fermi_level_percent": 100, "whole_band_gap_of_the_insulating_spin_eV": 1.63, "list_of_orders": [{"order": "the ground state's order (spins opposed in none of the Ni–Ni pairs at 2.88 Å, none of the Ce–Ce pairs at 4.29 Å, all of the Ce–Ni pairs at 3.17 Å and all at 3.20 Å)", "energy_meV_per_magnetic_atom": 0}, {"order": "spins opposed in none of the Ni–Ni pairs at 2.88 Å, 2/3 of the Ce–Ce pairs at 4.29 Å, all of the Ce–Ni pairs at 3.17 Å and none at 3.20 Å", "energy_meV_per_magnetic_atom": 7.8}, {"order": "spins opposed in none of the Ni–Ni pairs at 2.88 Å, 2/3 of the Ce–Ce pairs at 4.29 Å, half of the Ce–Ni pairs at 3.17 Å and all at 3.20 Å", "energy_meV_per_magnetic_atom": 8.0}, {"order": "spins opposed in all of the Ni–Ni pairs at 2.88 Å, 1/3 of the Ce–Ce pairs at 4.29 Å, half of the Ce–Ni pairs at 3.17 Å and all at 3.20 Å (0.3 μB on Ni)", "energy_meV_per_magnetic_atom": 21}]}, "structure": {"cell": {"a": 10.206, "c": 5.761}, "sites": [["Ce", "6c", 0.1228, 0.3542, 0], ["Ni", "2a", 0, 0, 0.4806], ["Si", "2b", "1/3", "2/3", 0.5867], ["S", "2b", "1/3", "2/3", 0.2229], ["S", "6c", 0.0844, 0.2453, 0.4875], ["S", "6c", 0.1131, 0.5884, 0.7276]], "relaxed_in": "r²SCAN", "starting_structure": "a guess, made by putting other elements into another crystal's structure, and relaxing or resizing it with learned potentials"}, "ground_state": {"method": "r²SCAN", "program": "dft", "energy_above_hull_meV_per_atom": 8}, "notes_on_the_results": {"notes": ["By their coarse meshes of k-points, the list's energies can be several meV off.", "The magnetic order is undecided, since a search that included doubled cells couldn't be completed, and an order in one may lie lower. The values are for the lowest order that was found without doubling the cell. Within the cell too, the lowest states are too close to rank with confidence. Spins are parallel out to 2.88 Å, and opposed in all of the Ce–Ni pairs at 3.18 Å and in all at 4.22 Å.", "This is the lowest state found from 40 collinear starts. The list's distances and energies, per Ce or Ni atom, are from rougher runs with fewer k-points, on one structure close to the final one. Some spins of a parallel start turned over by themselves, so there is no relaxed parallel state to compare with. The list leaves out further states, from +17.9 up.", "The state that parallel spins led to gains 8.2 meV per Ce or Ni atom on leaving the crystal's symmetry, under which the electrons share a degenerate level's orbitals equally. That comes from filling some of those orbitals rather than others, together with the distortion, and mostly from the filling if the atoms hardly move.", "A distortion to a lower symmetry shifts atoms by up to 0.01 Å, which is averaged out in the structure that is given.", "It is a half-metal, with its gap in the minority spin."]}}